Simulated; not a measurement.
{"formula": "Y6Mg23Rh", "space_group": "Fm-3m", "property": "plasma frequency and Fermi velocity", "method": {"name": "r²SCAN", "program": "The DFT code and BoltzTraP2 26.3.1", "known_error": "In our tests on 28 metals, its plasma frequencies missed the measured ones by 13% in the median and were mostly too high, most of all in the magnets Fe and FeSn, at 1.7 and 2.6 times the measured."}, "notes": ["BoltzTraP2 interpolated the bands from 1330 irreducible k-points. The sums over the Fermi surface are at 300 K, without spin–orbit coupling. The plasma frequency is Drude's, unscreened. All electrons are taken to have one mean free path λ, which isn't calculated. Correlations that make electrons heavier are left out."], "values": {"plasma_frequency_eV": 2.27, "rms_fermi_velocity_1e5_m_per_s": 2.45, "resistivity_times_mean_free_path_1e-16_ohm_m2": 26.2}, "structure": {"cell": {"a": 14.299}, "sites": [["Y", "24e", 0.3065, 0, 0], ["Mg", "4a", 0, 0, 0], ["Mg", "24d", 0, 0.25, 0.25], ["Mg", "32f", 0.1204, 0.1204, 0.1204], ["Mg", "32f", 0.3298, 0.3298, 0.3298], ["Rh", "4b", 0.5, 0.5, 0.5]], "relaxed_in": "r²SCAN", "starting_structure": "a guess, made by putting other elements into another crystal's structure, and relaxing or resizing it with learned potentials"}, "ground_state": {"method": "r²SCAN", "program": "dft", "energy_above_hull_meV_per_atom": 0, "magnetic_order": "none"}, "notes_on_the_results": {"notes": ["On their own k-mesh, these sums have 0.80 states per eV and atom at the Fermi level."]}, "run_times": {"this_property": ["r²SCAN single point with band energies, 14 runs (30 atoms, 4×4×4 k-mesh): from 8 s (bands at 20 k-points) to 3.6 min (bands at 665 k-points) on 16 vCPUs, summing to 21 min.", "BoltzTraP2, band interpolation and Boltzmann transport, 7 runs (30 atoms): from 2 s (12 bands, 10 irreducible k-points) to 38 s (14 bands, 1,330 irreducible k-points) on 4 vCPUs (AMD EPYC), summing to 66 s.", "Together these used 5.6 vCPU-hours."]}}